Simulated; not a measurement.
{"material": "amorphous Si₆₆La₃₄ oxide", "family": "silicate, aluminate and oxynitride glasses", "design": {"Al": 0, "Mg": 0, "Sr": 0, "La": 34, "Y": 0, "Sc": 0, "Ta": 0, "Ti": 0, "nitrogen": 0}, "nominal_atomic_percent": {"Si": 23.32, "La": 12.01, "O": 64.66}, "method": "One small cell of this glass, which a learned potential quenched from the melt. r²SCAN in the DFT code relaxed the atoms without spin, in a cell whose volume the potential had set, and HSE06 was run on the result. A gap lies between a cell's highest filled and lowest empty levels at Γ, so tail and defect states count. The formation energy is from the elements' crystals and O₂ and N₂ molecules, with no correction. The quench is many orders of magnitude faster than any real melt's, and the glass has no hydrogen or pores, so a deposited film may be denser or lighter. This composition may crystallise or unmix when it is really melted.", "check_against_measurements": "None of these values has been checked against measurements.", "atoms_in_the_cell": {"La": 10, "O": 53, "Si": 19}, "shows_crystalline_order": false, "formation_energy_ev_per_atom": -3.189, "r2scan_gap_ev": 4.368, "hse06_gap_ev": 5.657, "relaxation": {"converged": true, "steps": 7, "energy_change_ev": -0.17, "largest_force_left_ev_per_angstrom": 0.061}, "structure_from_the_learned_potential": {"cubic_cell_side_angstrom": 10.713, "positions_angstrom": {"La": [[5.604, 9.994, 3.013], [7.922, 8.266, 5.905], [10.205, 4.314, 10.554], [7.381, 4.06, 8.143], [3.445, 4.003, 3.798], [8.714, 1.059, 0.135], [3.044, 10.138, 9.245], [4.971, 6.74, 8.532], [0.159, 6.426, 3.801], [1.402, 1.099, 1.814]], "O": [[4.17, 6.032, 0.496], [6.362, 5.239, 10.143], [1.273, 4.7, 4.872], [9.634, 6.376, 5.838], [0.975, 10.167, 3.849], [8.451, 3.058, 9.888], [3.615, 4.881, 8.369], [0.23, 2.669, 6.22], [3.082, 10.608, 5.509], [6.32, 6.607, 1.828], [7.486, 8.252, 9.912], [3.767, 2.512, 5.563], [5.781, 2.099, 0.577], [0.964, 9.428, 7.747], [4.948, 8.843, 9.868], [10.568, 1.116, 8.275], [1.292, 3.378, 8.626], [6.703, 10.086, 0.909], [10.097, 7.671, 10.565], [0.936, 6.764, 7.455], [9.686, 4.989, 8.221], [0.442, 8.349, 2.127], [9.57, 3.698, 4.246], [5.545, 4.198, 1.879], [1.833, 8.275, 5.401], [6.671, 10.665, 9.04], [2.025, 4.773, 10.527], [4.624, 0.703, 7.507], [6.712, 6.267, 7.264], [7.866, 3.078, 2.219], [3.162, 8.18, 7.754], [7.548, 5.335, 3.755], [1.142, 9.818, 0.017], [9.781, 10.644, 2.134], [2.244, 1.315, 7.446], [3.644, 0.459, 0.541], [1.197, 2.431, 3.698], [4.91, 5.759, 4.035], [10.681, 2.236, 0.58], [9.234, 7.524, 8.09], [3.321, 2.687, 1.726], [9.606, 5.132, 2.091], [3.576, 2.659, 9.815], [6.518, 10.096, 6.364], [9.479, 8.55, 3.99], [3.43, 9.306, 3.319], [5.79, 1.678, 3.151], [9.412, 9.98, 6.534], [1.973, 7.347, 0.203], [6.975, 1.942, 7.36], [9.451, 9.833, 9.219], [6.51, 7.919, 4.005], [2.115, 5.71, 2.317]], "Si": [[6.3, 0.505, 7.483], [3.511, 1.199, 6.39], [6.388, 9.482, 10.16], [2.72, 3.938, 9.261], [2.587, 5.966, 0.823], [10.356, 9.5, 3.077], [10.078, 6.277, 7.366], [2.381, 9.57, 4.49], [4.12, 2.003, 0.505], [6.269, 6.386, 3.48], [10.247, 10.281, 7.81], [9.03, 8.273, 9.49], [6.255, 2.722, 2.041], [8.613, 4.304, 3.069], [1.73, 8.12, 7.053], [5.682, 5.489, 0.849], [0.88, 2.188, 7.592], [0.394, 3.335, 4.741], [0.746, 8.359, 0.52]]}}, "structure_relaxed_by_dft": {"cubic_cell_side_angstrom": 10.713, "positions_angstrom": {"La": [[5.476, 9.982, 2.913], [7.921, 8.248, 5.913], [10.215, 4.326, 10.556], [7.371, 4.078, 8.11], [3.468, 4.03, 3.809], [8.686, 1.093, 0.149], [3.083, 10.195, 9.252], [4.962, 6.716, 8.541], [0.162, 6.422, 3.792], [1.404, 1.097, 1.854]], "O": [[4.129, 6.012, 0.527], [6.333, 5.252, 10.17], [1.286, 4.702, 4.868], [9.658, 6.386, 5.854], [0.969, 10.173, 3.859], [8.469, 3.092, 9.91], [3.722, 4.73, 8.402], [0.188, 2.705, 6.207], [3.198, 10.648, 5.338], [6.271, 6.65, 1.825], [7.465, 8.299, 9.826], [3.861, 2.528, 5.552], [5.802, 2.168, 0.566], [0.96, 9.448, 7.779], [4.927, 8.842, 9.889], [10.595, 1.125, 8.244], [1.34, 3.328, 8.575], [6.718, 10.065, 0.917], [10.053, 7.77, 10.595], [0.972, 6.782, 7.473], [9.709, 5.027, 8.245], [0.474, 8.333, 2.141], [9.574, 3.775, 4.224], [5.521, 4.228, 1.942], [1.84, 8.311, 5.44], [6.602, 0.027, 9.109], [2.063, 4.65, 10.533], [4.598, 0.667, 7.477], [6.688, 6.246, 7.314], [7.843, 3.12, 2.23], [3.177, 8.247, 7.777], [7.554, 5.411, 3.747], [1.246, 9.784, 0.047], [9.81, 10.625, 2.111], [2.227, 1.274, 7.3], [3.779, 0.385, 0.643], [1.176, 2.422, 3.712], [4.926, 5.788, 4.078], [10.652, 2.213, 0.58], [9.27, 7.57, 8.087], [3.332, 2.66, 1.744], [9.581, 5.164, 2.054], [3.513, 2.48, 9.833], [6.549, 10.002, 6.511], [9.499, 8.526, 3.996], [3.347, 9.188, 3.256], [5.772, 1.673, 3.12], [9.42, 10.015, 6.506], [1.859, 7.218, 0.181], [6.929, 1.949, 7.355], [9.439, 9.895, 9.21], [6.486, 7.977, 3.996], [2.07, 5.616, 2.306]], "Si": [[6.284, 0.504, 7.516], [3.55, 1.2, 6.316], [6.364, 9.498, 10.167], [2.761, 3.835, 9.261], [2.546, 5.882, 0.818], [10.361, 9.486, 3.079], [10.111, 6.31, 7.381], [2.377, 9.553, 4.468], [4.151, 1.953, 0.55], [6.248, 6.448, 3.478], [10.239, 10.299, 7.792], [9.03, 8.334, 9.477], [6.24, 2.754, 2.055], [8.593, 4.362, 3.049], [1.742, 8.153, 7.086], [5.65, 5.497, 0.874], [0.896, 2.17, 7.529], [0.382, 3.36, 4.729], [0.752, 8.35, 0.532]]}}, "run_times": ["a learned potential's quench at 7 K/ps in LAMMPS, 4 melts to a run, 4 runs (399 atoms): 3,177 to 3,825 s each on 4 vCPUs (AMD EPYC).", "a learned potential's quench of 6 small cells in LAMMPS (82 atoms): 244 s on 4 vCPUs (AMD EPYC).", "r²SCAN relaxation, 6 runs (82 atoms): 22 to 62 s each on 16 vCPUs (AMD EPYC).", "r²SCAN single point, 6 runs (82 atoms): 7 to 12 s each on 16 vCPUs (AMD EPYC).", "HSE06 single point, 6 runs (82 atoms): 16 to 23 s each on 16 vCPUs (AMD EPYC)."]}